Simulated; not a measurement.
{"property": "how strain changes a point defect's energies", "host": "α-quartz", "formula": "SiO2", "defect": "Zr on a site of Si paired with Zr on a site of Si", "symbol": "Zr_Si–Zr_Si", "method": "Plane-wave PAW DFT, in a supercell of 144 sites with one k-point away from Γ, Gaussian smearing of 0.01 eV and no symmetry, at 0 K and without vibrations, dispersion or spin–orbit coupling. Each charge starts from its own lowest site, structure and spin, which a search of many sites, rebonded shapes and random moves had found in r²SCAN and HSE06, without strain and with an older build. HSE06 relaxed the atoms to 0.005 eV/Å without strain, and to 0.01 at each strain of the series. DD-r²SCAN and r²SCAN each moved the atoms again, without strain. Each method has its own lattice and elastic constants, and its cutoff's middle is 510 eV in HSE06, 570 eV in DD-r²SCAN and 570 eV in r²SCAN. DD-r²SCAN is a dielectric-dependent global hybrid on r²SCAN, whose 41.7% of exact exchange is the inverse of r²SCAN's optical permittivity. G₀W₀ gives only the slope of the host's gap, on r²SCAN's orbitals and lattice and among 4×4×2 k-points, and warned that its gap or screening isn't converged. Each relaxed cell was searched for lower electronic states, with an open shell's net spin held. A strained one starts from the unstrained structure and magnetic order, so another form may come lower under strain. Dipoles come from the stress less the perfect supercell's, averaged over the defect's own symmetry. Charged formation energies have Kumagai and Oba's correction, with r²SCAN's static permittivity and its slope in the strain. Their dipoles take the band edge's own slope, in place of the program's estimated offset.", "known_error": "Against measurements, and as a share of their mean size, HSE06 missed the volumes of 12 dopants in Si, Ge, GaAs and diamond by 20% on average, the pressure shifts of 16 levels in Si, Ge, GaAs and InP by 19%, and the traceless dipoles of 6 defects in Si and diamond by 26%, with every clear sign right. Most of those levels' shifts are largely the band's own. No other host was checked, and so no oxide or nitride.", "definitions": "Strain and stress are positive in tension. The conventional cell's a lies along x and its b in the plane of x and y, and tensors are listed as xx, yy, zz, yz, xz and xy. The elastic dipole is minus the formation energy's slope in the strain, with the atoms' chemical potentials fixed. The relaxation volume is that energy's slope in the pressure, where 1 Å³ is 6.24 meV/GPa. It's the crystal's change of volume at a fixed number of sites. An atom's listed neighbours are only its nearest, and may leave out bonds that are over about a tenth longer. A charged defect's values depend on where its electrons go, and have the Fermi level tied to the valence band's top unless they name the conduction band. Where a strain splits either edge, dipoles and slopes take its mean, while the series takes the highest valence state and the lowest conduction one. Under biaxial strain the crystal is a film on the named plane with a free face, and under uniaxial stress a bar along the named direction with free sides, both by linear elasticity. Slopes are for the printed orientation under each equivalent plane or direction. The series takes at each sign the one that lowers the energy most, as if the defect could turn. Each charge is oriented and turned by itself, so the difference of two charges' printed slopes needn't be a level's. The values hold only for the printed form and its copies under the host's symmetry. Any form on an unlike site or along an unlike bond wasn't strained, though it can lie close in energy and have slopes of the other sign.", "notes": ["In this host relaxation volumes, and the slopes that follow from them, can depend on the supercell's size. In r²SCAN a larger supercell changed 5 of 14 tested states' relaxation volumes in this host by 12 to 26%.", "A charged state's volume from the pressure series' energies is rough in this host. A level that involves a strongly relaxed state can depend on the cell. ", "At the charge 0: In the search this pair lay above its separated parts at every Fermi level, so it isn't bound, and would last only while they can't move.", "By the search it can also take the charge -1, at which it wasn't strained.", "All the methods share a supercell and k-point that needn't have the host's symmetry. Where an unpaired electron has nearly equal orbitals to choose from, that can pick one or turn the dipole.", "In HSE06 even the far atoms around the charge +1 moved by a mean 0.10 Å, so its dipole probably depends on the supercell."], "host_crystal": {"space_group": "P3_221", "a_b_c_Å": {"HSE06": [4.982, 4.982, 5.467], "DD-r²SCAN": [4.904, 4.904, 5.392], "r²SCAN": [4.919, 4.919, 5.416]}, "volume_per_atom_Å3": {"HSE06": 13.06, "DD-r²SCAN": 12.48, "r²SCAN": 12.61}, "bulk_modulus_GPa": {"HSE06": 32, "DD-r²SCAN": 36, "r²SCAN": 38}, "elastic_constants_in_HSE06_GPa": {"C11": 87, "C12": -3, "C13": 7, "C14": 20, "C24": -20, "C33": 94, "C44": 55, "C56": 20, "C66": 45}, "band_gap_eV": {"HSE06": 7.7, "DD-r²SCAN": 10.63, "r²SCAN": 6.61}, "gap_under_pressure_meV_per_GPa": {"HSE06": 105.0, "DD-r²SCAN": 129.0, "r²SCAN": 93.1, "G₀W₀": 77.2}, "dipole_to_add_per_unit_charge_for_the_conduction_band_in_HSE06_eV": [3.5, 3.5, 3.0, 0.0, 0.0, 0.0]}, "states": [{"charge": 1, "net_spin_μB": 1, "structure_in_HSE06": {"point_group_within_0.04_Å": "1", "in_words": "One Zr has 3 O at 1.91 to 1.92 Å and 1 O at 2.11 Å, and lies 0.40 Å from a site of Si, which in the perfect crystal has 4 neighbours at a mean 1.61 Å. One Zr lies between the sites, with 3 O at 1.91 to 1.95 Å, 1 O at 2.18 Å and 1 O at 2.40 Å. One O lies between the sites, with 2 Zr at 2.11 to 2.18 Å and 1 O at 2.53 Å. A site of Si, which in the perfect crystal has 4 neighbours at a mean 1.61 Å, is empty, with 2 O at 1.87 to 1.95 Å and 1 O at 2.20 Å from its middle. A site of O, which in the perfect crystal has 2 neighbours at a mean 1.61 Å, is empty, with 1 Zr at 1.22 Å from its middle. The host's other largest moves are O by 0.60 Å, O by 0.55 Å, O by 0.51 Å and O by 0.48 Å. The largest moments, in μB, are 0.84 on O.", "nearest_atoms_Å": ["Zr 0.64 1.53 1.04", "Zr -0.02 -1.49 -1.23", "O -0.61 0.05 0.19", "O -0.64 -2.47 0.28", "O 1.69 -0.55 -1.09", "O 1.76 2.48 -0.19", "O -0.35 2.87 1.98", "O 1.83 0.88 2.38", "O -1.24 -0.36 -2.20", "O -0.70 -3.08 -2.90", "O -0.94 -3.48 2.62"]}, "Bader_charges_and_volumes_in_HSE06": "Zr +2.71 e and 12.5 Å³; Zr +2.71 e and 11.6 Å³; O -0.75 e and 16.6 Å³; the perfect host's O -1.68 e and 18.2 Å³; the perfect host's Si +3.35 e and 2.7 Å³", "elastic_dipole_eV": {"HSE06": [2.4, 6.5, 2.5, -7.3, -0.8, 3.2], "DD-r²SCAN": [2.2, 8.8, 1.9, -7.9, 1.6, 5.0], "r²SCAN": [3.1, 7.6, 2.5, -7.6, -0.1, 3.8]}, "relaxation_volume_Å3": {"HSE06": 19.5, "DD-r²SCAN": 20.0, "r²SCAN": 19.2}, "relaxation_volume_with_the_Fermi_level_at_the_conduction_band_Å3": {"HSE06": 36.3, "DD-r²SCAN": 40.7, "r²SCAN": 34.1}, "slopes_of_the_formation_energy": {"meV_per_%_of_biaxial_strain": {"(0 0 1)": {"HSE06": -85, "DD-r²SCAN": -107, "r²SCAN": -101}}, "meV_per_%_of_strain_under_uniaxial_stress": {"[1 0 0]": {"HSE06": -47, "DD-r²SCAN": -40, "r²SCAN": -42}, "[1 1 0]": {"HSE06": -70, "DD-r²SCAN": -93, "r²SCAN": -81}, "[0 1 0]": {"HSE06": -6, "DD-r²SCAN": -4, "r²SCAN": -3}}}}, {"charge": 0, "net_spin_μB": 0, "structure_in_HSE06": {"point_group_within_0.1_Å": "1", "in_words": "One Zr has 4 O at 1.91 to 1.94 Å, and lies 0.26 Å from a site of Si, which in the perfect crystal has 4 neighbours at a mean 1.61 Å. One Zr has 4 O at 1.91 to 1.94 Å, and lies 0.44 Å from a site of Si, which in the perfect crystal has 4 neighbours at a mean 1.61 Å. The host's other largest moves are O by 0.64 Å, O by 0.57 Å, O by 0.50 Å and O by 0.49 Å.", "nearest_atoms_Å": ["Zr 0.39 1.36 1.04", "Zr -0.45 -1.32 -1.04", "O -0.71 -0.06 0.36", "O -1.08 -2.91 -0.15", "O -0.82 2.66 1.80", "O -1.58 -0.61 -2.43", "O 1.59 0.62 2.38", "O 1.50 2.11 -0.35", "O 1.44 -1.09 -1.44"]}, "Bader_charges_and_volumes_in_HSE06": "Zr +2.69 e and 12.2 Å³; Zr +2.68 e and 12.2 Å³", "elastic_dipole_eV": {"HSE06": [6.5, 11.6, 7.3, -3.7, -1.8, 2.8], "DD-r²SCAN": [7.4, 12.3, 8.0, -4.7, -2.0, 3.2], "r²SCAN": [7.7, 12.0, 8.6, -4.5, -2.0, 3.1]}, "relaxation_volume_Å3": {"HSE06": 42.9, "DD-r²SCAN": 41.5, "r²SCAN": 39.8}, "slopes_of_the_formation_energy": {"meV_per_%_of_biaxial_strain": {"(0 0 1)": {"HSE06": -170, "DD-r²SCAN": -184, "r²SCAN": -177}}, "meV_per_%_of_strain_under_uniaxial_stress": {"[1 0 0]": {"HSE06": -68, "DD-r²SCAN": -70, "r²SCAN": -65}, "[1 1 0]": {"HSE06": -119, "DD-r²SCAN": -121, "r²SCAN": -115}, "[0 1 0]": {"HSE06": -57, "DD-r²SCAN": -44, "r²SCAN": -41}}}}], "levels": [{"transition": "(+1/0)", "above_the_valence_band_eV": {"HSE06": 0.6, "DD-r²SCAN": 2.62, "r²SCAN": 0.03}, "growth_of_its_distance_from_the_valence_band_meV_per_GPa": {"HSE06": 146, "DD-r²SCAN": 134, "r²SCAN": 129}, "growth_of_its_distance_from_the_conduction_band_meV_per_GPa": {"HSE06": -41, "DD-r²SCAN": -5, "r²SCAN": -36}}], "agreement_of_the_methods": "Each of the defect's volumes and slopes has 3 methods. Of the 12 that aren't close to zero, they agree on every sign, and their range is a median 13% of the largest size. They agree on the order of the charges' volumes.", "series_in_HSE06": {"hydrostatic_pressure": {"volume_change_%": [-1.5, 0.0, 1.5], "pressure_GPa": [0.52, 0.0, -0.45], "band_gap_eV": [7.754, 7.702, 7.649], "charge_+1": {"change_in_formation_energy_meV": [62, 0, -51], "the_same_at_the_conduction_band_meV": [114, 0, -104], "mean_distance_from_Zr_to_its_4_nearest_O_Å": [1.961, 1.961, 1.962], "mean_distance_from_Zr_to_its_3_nearest_O_Å": [1.931, 1.93, 1.929]}, "charge_0": {"change_in_formation_energy_meV": [132, 0, -125], "mean_distance_from_Zr_to_its_4_nearest_O_Å": [1.929, 1.929, 1.929]}, "(+1/0)_above_the_valence_band_eV": [0.666, 0.596, 0.522]}, "biaxial_strain_on_(0 0 1)": {"strain_%": [-2.0, -1.0, 0.0, 1.0, 2.0], "stress_GPa": [-1.82, -0.88, 0.0, 0.78, 1.53], "volume_change_per_unit_strain": 1.85, "band_gap_eV": [7.834, 7.768, 7.702, 7.633, 7.55], "rise_of_the_valence_top_beyond_its_mean_slope_meV": [-1, -1, 0, 4, 21], "charge_+1": {"change_in_formation_energy_meV": [177, 87, 0, -78, -130], "the_same_at_the_conduction_band_meV": [309, 153, 0, -147, -282], "mean_distance_from_Zr_to_its_4_nearest_O_Å": [1.96, 1.96, 1.961, 1.963, 1.965], "mean_distance_from_Zr_to_its_3_nearest_O_Å": [1.929, 1.929, 1.93, 1.932, 1.935]}, "charge_0": {"change_in_formation_energy_meV": [350, 173, 0, -168, -325], "mean_distance_from_Zr_to_its_4_nearest_O_Å": [1.929, 1.929, 1.929, 1.93, 1.93]}, "(+1/0)_above_the_valence_band_eV": [0.768, 0.682, 0.596, 0.506, 0.4]}, "uniaxial_stress_along_[1 0 0]_unless_another_is_named": {"strain_%": [-1.0, 0.0, 1.0], "stress_GPa": [-0.8, 0.0, 0.8], "volume_change_per_unit_strain": 0.89, "band_gap_eV": [7.733, 7.702, 7.657], "rise_of_the_valence_top_beyond_its_mean_slope_meV": [0, 0, 13], "charge_+1": {"direction": ["[0 1 0]", null, "[1 1 0]"], "change_in_formation_energy_meV": [4, 0, -57], "the_same_at_the_conduction_band_meV": [35, 0, -102], "mean_distance_from_Zr_to_its_4_nearest_O_Å": [1.96, 1.961, 1.963], "mean_distance_from_Zr_to_its_3_nearest_O_Å": [1.931, 1.93, 1.932]}, "charge_0": {"direction": ["[0 1 0]", null, "[1 1 0]"], "change_in_formation_energy_meV": [54, 0, -123], "mean_distance_from_Zr_to_its_4_nearest_O_Å": [1.929, 1.929, 1.93]}, "(+1/0)_above_the_valence_band_eV": [0.646, 0.596, 0.529]}}, "run_times": ["HSE06 relaxation and search for lower states of the perfect supercell, in the DFT code (144 atoms): 24 s on one H200.", "HSE06 relaxation and search for lower states, in the DFT code, 2 runs (144 atoms): 34 to 35 s each on one H100.", "HSE06 relaxations and searches for lower states under strain of the perfect supercell, in the DFT code, 2 runs (144 atoms): 36 to 37 s each on one H100.", "HSE06 relaxations and searches for lower states under strain of the perfect supercell, in the DFT code, 2 runs (144 atoms): 38 to 68 s each on one H200.", "HSE06 relaxations and searches for lower states under strain, in the DFT code, 2 runs (144 atoms): 158 to 189 s each on one H100.", "DD-r²SCAN relaxation and search for lower states of the perfect supercell, in the DFT code (144 atoms): 47 s on one H200.", "DD-r²SCAN relaxation and search for lower states, in the DFT code, 2 runs (144 atoms): 54 to 60 s each on one H100.", "r²SCAN relaxation and search for lower states of the perfect supercell, in the DFT code (144 atoms): 97 s on 8 vCPUs (AMD EPYC).", "r²SCAN relaxation and search for lower states, in the DFT code, 2 runs (144 atoms): 214 to 248 s each on 8 vCPUs (AMD EPYC 9755)."]}